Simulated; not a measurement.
{"formula": "V3SiC", "space_group": "Pnma", "property": "orbital make-up of the electronic states", "method": {"name": "r²SCAN, with Löwdin's projections of the states", "program": "our DFT code", "known_error": "In our tests on 61 crystals, our DFT code and VASP agreed within 0.05 eV on a centre and 1 point on a share nine times in ten, but another choice of orbitals often changes a share by 10 to 60% of itself, and typically moves a centre by 0.1 eV, or by 0.3 for an early metal's d and 0.7 for a metal's p."}, "notes": ["Our DFT code projects the states on free atoms' orbitals, made orthogonal by Löwdin's method, and our own script averages over energy, so counts and shares are approximate.", "A shell's centre is the mean energy of the middle 80% of its filled states, over all its element's atoms, and its marks are the means around their 10% and 90% points. Its count includes its share of the bonds, so a formally empty shell has one too.", "Energies are from the Fermi level, and states are counted down to −17 eV. A shell may have gaps between its marks, so its centre is a mean and needn't be a level. Weight in a distant band can pull a mark far out, and the centre too.", "Densities of states are of both spins, and are converged to about 5%, except beside narrow peaks and in dips. Those at the Fermi level are averaged over about 0.1 eV, so beside a steep edge they take in its tail.", "The rest of the states lies in shells that aren't named, such as most elements' outer s, or in no orbital, as between the atoms. Most metals' empty p shells aren't projected on, so their neighbours' counts and shares take in part of that weight."], "values": {"filled_shells": {"V 3d": {"electrons_per_atom": 4.0, "centre_eV": -2.48, "lower_mark_eV": -6.0, "upper_mark_eV": -0.5}, "Si 3p": {"electrons_per_atom": 3.0, "centre_eV": -3.91, "lower_mark_eV": -6.5, "upper_mark_eV": -2.4}, "C 2p": {"electrons_per_atom": 3.3, "centre_eV": -4.61, "lower_mark_eV": -6.1, "upper_mark_eV": -3.0}}, "states_at_the_fermi_level_per_eV_per_atom": 0.51, "mean_states_per_eV_per_atom_in_ranges_from_the_fermi_level": {"−1.5 to 0 eV": 0.56, "−0.3 to 0 eV": 0.58, "0 to 0.3 eV": 0.61, "0 to 1.5 eV": 0.89}, "shares_at_the_fermi_level_percent": {"V 3d": 92, "C 2p": 2, "Si 3p": 2, "the rest": 4}, "states_at_the_fermi_level_per_eV_per_atom_of_its_element": {"V 3d": 0.79, "Si 3p": 0.046, "C 2p": 0.052}}, "structure": {"cell": {"a": 6.778, "b": 3.014, "c": 11.146}, "sites": [["V", "4c", 0.0246, 0.25, 0.1057], ["V", "4c", 0.161, 0.25, 0.5042], ["V", "4c", 0.2982, 0.25, 0.7906], ["Si", "4c", 0.4171, 0.25, 0.1742], ["C", "4c", 0.1567, 0.25, 0.945]], "relaxed_in": "r²SCAN", "starting_structure": "a guess, made by putting other elements into another crystal's structure, and relaxing or resizing it with learned potentials"}, "ground_state": {"method": "r²SCAN", "program": "our DFT code", "energy_above_hull_meV_per_atom": 0, "magnetic_order": "none"}, "notes_on_the_results": {"notes": ["Within 1.5 eV of the Fermi level the density of states, per eV and atom and averaged over about 0.1 eV, is highest (1.31) at +1.20 eV. Within 1.5 eV of the Fermi level it is lowest (0.42) at −0.50 eV."]}, "run_times": {"this_property": ["Our DFT code, r²SCAN single point with density of states (20 atoms, 288 k-points, 1,320-point k-mesh for the density of states): 59 s on 16 vCPUs (AMD EPYC)."]}}